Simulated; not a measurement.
{"material": "Pnma SnS(100) on C2/m CuNbO₃(021)", "family": "junctions of semiconductors and insulators", "design": {"substrate": "CuNbO3", "film": "SnS", "fit": 1}, "method": "One abrupt interface between two stoichiometric slabs in vacuum, at 0 K, with the film strained to the substrate. Indices are on the axes of each space group's standard setting. Each crystal was relaxed beforehand in r²SCAN+rVV10 in VASP. The learned potential PET-MAD ranked its faces and endings, and with D3 chose the arrangement, and but for magnetic metals and some other magnets set the film's thinning and inner displacements and each slab's far face, which DFT holds as they are. r²SCAN+rVV10 in our DFT code (PAW, 480 eV, dipole correction) relaxed up to 6 Å on each side of the interface, and the same atoms of each slab alone, for up to three pairs of endings. The values are those of the pair with the highest work of separation less the cost of its two cuts, which is the potential's less what the bare slabs gain in DFT. Band edges are those of the unstrained bulk crystals in HSE06, plus any spin–orbit shift, lined up by the atoms' potentials in each slab's middle, and followed to the interface along any field there. The spin–orbit shifts of CuNbO₃ and SnS are from r²SCAN in VASP.", "check_against_measurements": {"summary": "The valence offsets were compared with published measurements on 103 pairs, whatever face was measured, and the conduction offsets on 40, many of them derived from measured gaps. They were 0.91 and 0.93 eV off (root mean square). Half of the valence offsets were within 0.38 eV, but 19 missed by over 1 eV, and the worst by 3.9 eV. Sorted afterwards, those with a face that is said to be made neutral by a partly filled plane, or with a warning of a field, did no better than predicting no change, and those with a gap of over 6 eV were about 1.2 eV off. The work and the dipole are unchecked. About a fifth of the library was added after this comparison: most of its magnets, ordered alloys and semimetals, every crystal of over 24 atoms, and those with Pr, Nd or a noble gas.", "properties": {"valence offset": {"bar": "missed, with a mean error in a change of 0.92 eV, against a bar of 0.35 and 1.76 for predicting no change", "least_change_taken_as_resolved": "0.95 eV"}, "conduction offset": {"bar": "missed, with a mean error in a change of 0.70 eV, against a bar of 0.35 and 1.42 for predicting no change", "least_change_taken_as_resolved": "0.95 eV"}}}, "warnings": ["Nothing tests how far the two crystals would react in time, or whether this interface could be grown. Other faces, endings or oxygen contents can give very different values."], "caution": "Some of these results are doubtful; see the notes after them.", "substrate": {"formula": "CuNbO3", "space_group": "C2/m", "lattice_lengths_A": [9.458, 8.445, 6.685], "face": "(021)", "cells_in_the_ending": 1, "outer_planes_before_relaxing": "O, O at 0.4 Å, CuNbO at 1.0 Å, Cu at 1.3 Å (the cut goes through a plane of O₂, and leaves it partly filled, with O)", "on_the_relaxed_bare_face": "each element's outermost atom lies at a depth of 0.0 Å for O, 0.7 Å for Cu and 1.3 Å for Nb", "hse06_gap_eV": 2.24, "r2scan_rvv10_gap_without_spin_orbit_coupling_eV": 1.28, "spin_orbit_coupling_included": true, "bare_ionisation_energy_eV": 6.6, "bare_electron_affinity_eV": 4.35}, "film": {"formula": "SnS", "space_group": "Pnma", "lattice_lengths_A": [11.164, 3.962, 4.426], "face": "(100)", "cells_in_the_ending": 1, "outer_planes_before_relaxing": "Sn, S at 0.3 Å, S at 2.6 Å, Sn at 2.9 Å", "on_the_relaxed_bare_face": "each element's outermost atom lies at a depth of 0.0 Å for Sn and 0.3 Å for S", "note": "The lattice lengths are the unstrained crystal's, and the bare levels the strained film's.", "hse06_gap_eV": 1.13, "r2scan_rvv10_gap_without_spin_orbit_coupling_eV": 1.05, "spin_orbit_coupling_included": true, "bare_ionisation_energy_eV": 4.77, "bare_electron_affinity_eV": 3.64}, "fit": "4 cells of SnS(100) on 1 of CuNbO₃(021), with [001] along [1-12], in 74.7 Å² and 204 atoms; the film is strained by +4.2% and +2.3% in the plane and −2.3% along its normal", "values": {"valence_offset_eV": 1.07, "conduction_offset_eV": -0.04, "work_of_separation_J_per_m2": 0.38, "shortest_distance_across_A": 2.35, "interface_dipole_eV": -0.76, "alignment": "between types I and II, as the two conduction edges are nearly level"}, "standard_errors": {}, "definitions": {"valence_offset_eV": "The film's valence edge less the substrate's.", "conduction_offset_eV": "The film's conduction edge less the substrate's.", "work_of_separation_J_per_m2": "The energy to part the interface into two relaxed slabs, with the film still strained.", "shortest_distance_across_A": "The shortest distance between an atom of the substrate and one of the film.", "interface_dipole_eV": "How far joining raises the film's levels against the substrate's, from where a common vacuum level puts them."}, "search": ["the learned potential PET-MAD, with D3's dispersion, relaxed 32 placings, and has a work of separation of 0.40 J/m² for this one", "CuNbO₃ ends, before relaxing and in one cell of its face, in O, O at 0.4 Å, CuNbO at 1.0 Å, Cu at 1.3 Å (the cut goes through a plane of O₂, and leaves it partly filled, with O)", "SnS ends, before relaxing and in one cell of its face, in Sn, S at 0.3 Å, S at 2.6 Å, Sn at 2.9 Å"], "other_endings": [], "bonding": "shortest distance across 2.35 Å (Sn–O, the film's atom first); contacts within 1.17 times their covalent radii and 0.7 Å of both atoms' shortest: Sn–O 1.3 per nm² at 2.35 Å, S–Nb 1.3 per nm² at 2.59 Å, S–Cu 1.3 per nm² at 2.63 Å", "structure": {"cell_A": [[9.089, 0.0, 0.0], [-4.417, 8.224, 0.0], [0.0, 0.0, 60.48]], "symbols": "O O Cu O Nb Cu O Nb O O O O Nb O Cu Nb O Cu O O O O Cu O Nb Cu O Nb O O O O Nb O Cu Nb O Cu O O O O Cu O Nb Cu O Nb O O O O Nb O Cu Nb O Cu O O O O Cu O Nb Cu O Nb O O O O Nb O Cu Nb O Cu O O O O Cu O Nb Cu O Nb O O O O Nb O Cu Nb O Cu O O O O Cu O Nb Cu O Nb O O O O Nb O Cu Nb O Cu O O O O Cu O Nb Cu O Nb O O O O Nb O Cu Nb O Cu O O Sn S S Sn Sn S S Sn Sn S S Sn Sn S S Sn Sn S S Sn Sn S S Sn Sn S S Sn Sn S S Sn Sn S S Sn Sn S S Sn Sn S S Sn Sn S S Sn Sn S S Sn Sn S S Sn Sn S S Sn Sn S S Sn", "substrate_atoms": 140, "positions_from_the_learned_potential_A": [[-1.27, 3.3, 7.42], [4.75, 2.51, 7.68], [8.18, 1.59, 8.11], [2.2, 0.86, 8.03], [-1.41, 4.52, 8.75], [5.4, 0.88, 8.3], [4.29, 8.06, 8.66], [4.43, 3.56, 9.1], [-2.24, 6.21, 8.47], [0.23, 4.67, 9.51], [1.6, 7.5, 8.95], [3.63, 5.25, 8.87], [-2.87, 7.99, 9.17], [6.23, 3.74, 9.87], [0.57, 2.96, 10.05], [3.03, 6.88, 9.84], [3.44, 2.56, 10.24], [6.82, 2.01, 10.35], [-1.31, 7.98, 10.56], [1.01, 1.26, 10.62], [4.93, 7.02, 10.94], [7.33, 0.36, 11.05], [-0.7, 6.46, 11.45], [2.41, 5.82, 11.41], [3.02, 1.34, 11.76], [5.61, 5.62, 11.88], [-0.08, 4.9, 12.28], [-0.18, 0.47, 12.18], [2.25, 3.08, 12.45], [4.62, 1.32, 12.59], [6.2, 4.11, 12.67], [-0.6, 2.2, 12.81], [1.83, 4.81, 12.92], [1.75, 0.44, 12.93], [0.69, 7.96, 13.33], [-1.31, 3.88, 13.5], [3.93, 7.61, 13.61], [-1.98, 7.11, 13.69], [3.43, 4.92, 14.12], [1.37, 6.48, 14.17], [0.7, 4.05, 14.56], [-1.36, 5.6, 14.6], [4.04, 3.42, 15.03], [7.22, 2.92, 15.11], [3.38, 6.64, 15.22], [1.38, 2.57, 15.4], [4.74, 1.87, 15.8], [0.24, 5.71, 15.81], [7.08, 0.11, 15.91], [4.93, 6.49, 16.12], [1.93, 1.04, 16.18], [-0.22, 7.42, 16.38], [6.62, 1.82, 16.49], [2.12, 5.66, 16.5], [5.48, 4.96, 16.9], [3.48, 0.89, 17.07], [-0.37, 4.61, 17.18], [2.82, 4.11, 17.26], [-0.87, 1.93, 17.69], [6.16, 3.49, 17.74], [5.49, 1.05, 18.13], [3.43, 2.61, 18.17], [8.83, 0.42, 18.6], [-1.49, 8.14, 18.68], [-0.92, 3.65, 18.79], [1.76, 7.79, 18.97], [5.11, 7.09, 19.37], [5.03, 2.72, 19.37], [-1.63, 5.33, 19.48], [0.63, 3.5, 19.69], [2.31, 6.26, 19.75], [4.57, 4.43, 19.95], [-2.1, 7.04, 20.06], [6.91, 2.67, 20.07], [1.18, 1.97, 20.47], [3.85, 6.11, 20.64], [4.43, 1.62, 20.75], [7.61, 1.12, 20.83], [-0.5, 7.15, 21.26], [1.86, 0.49, 21.3], [-3.22, 6.27, 21.7], [3.81, 7.83, 21.74], [0.12, 5.65, 22.17], [3.3, 5.14, 22.25], [3.87, 0.65, 22.36], [-2.54, 4.8, 22.53], [0.81, 4.1, 22.94], [-3.68, 7.94, 22.94], [3.16, 2.34, 23.05], [5.42, 0.5, 23.26], [7.1, 3.27, 23.31], [0.27, 1.43, 23.52], [2.69, 4.05, 23.63], [-1.8, 7.89, 23.63], [1.56, 7.19, 24.04], [-0.44, 3.12, 24.21], [4.8, 6.84, 24.32], [-1.11, 6.34, 24.4], [4.29, 4.16, 24.83], [2.24, 5.71, 24.87], [1.57, 3.28, 25.27], [-0.49, 4.84, 25.31], [4.91, 2.65, 25.74], [-1.0, 2.15, 25.82], [4.25, 5.88, 25.93], [2.25, 1.8, 26.1], [5.6, 1.1, 26.51], [1.1, 4.92, 26.54], [3.56, 7.58, 26.65], [5.81, 5.68, 26.8], [2.76, 0.16, 26.65], [0.69, 6.66, 27.01], [7.49, 1.07, 27.22], [3.0, 4.88, 27.21], [6.36, 4.15, 27.58], [4.28, 0.15, 27.61], [0.48, 3.91, 28.03], [3.62, 3.28, 27.94], [-0.08, 1.13, 28.49], [7.02, 2.71, 28.47], [6.27, 0.25, 28.84], [4.15, 1.73, 28.84], [-4.13, 7.7, 29.25], [-0.83, 7.16, 29.03], [-0.17, 2.88, 29.58], [2.29, 6.86, 29.62], [5.48, 5.94, 29.77], [5.72, 1.78, 30.17], [-0.8, 4.57, 30.47], [1.27, 2.32, 30.52], [2.54, 5.2, 30.34], [5.11, 3.52, 30.89], [-1.75, 6.16, 30.22], [7.6, 1.92, 30.81], [1.93, 0.71, 31.11], [4.12, 5.17, 31.2], [5.11, 0.71, 31.42], [8.21, 0.33, 31.59], [-1.82, 7.26, 31.67], [4.37, 6.84, 32.0], [2.12, 0.71, 53.06], [3.85, 2.74, 52.72], [1.55, 0.69, 50.53], [4.44, 2.76, 50.19], [3.24, 0.72, 47.59], [6.15, 2.79, 47.24], [3.84, 0.74, 45.03], [5.55, 2.78, 44.68], [2.2, 0.73, 42.14], [3.91, 2.77, 41.78], [1.6, 0.71, 39.57], [4.5, 2.78, 39.22], [3.2, 0.71, 36.73], [6.07, 2.78, 36.34], [3.62, 0.66, 34.17], [5.6, 2.52, 33.73], [6.66, 0.71, 53.06], [-0.69, 2.74, 52.72], [6.1, 0.69, 50.53], [-0.11, 2.76, 50.19], [7.79, 0.72, 47.59], [1.6, 2.79, 47.24], [8.39, 0.74, 45.03], [1.0, 2.78, 44.68], [6.75, 0.73, 42.14], [-0.64, 2.77, 41.78], [6.15, 0.71, 39.57], [-0.04, 2.78, 39.22], [7.74, 0.73, 36.62], [1.56, 2.83, 36.3], [8.44, 0.83, 34.08], [0.96, 2.88, 33.73], [-2.36, 4.82, 53.06], [-0.63, 6.85, 52.72], [6.16, 4.8, 50.53], [-0.04, 6.87, 50.19], [-1.24, 4.84, 47.59], [1.67, 6.9, 47.24], [-0.64, 4.85, 45.03], [1.07, 6.89, 44.68], [-2.28, 4.84, 42.14], [-0.57, 6.88, 41.78], [6.21, 4.82, 39.57], [0.02, 6.89, 39.22], [-1.3, 4.83, 36.66], [1.63, 6.92, 36.16], [-0.84, 4.87, 34.09], [0.84, 6.94, 33.58], [2.18, 4.82, 53.06], [3.91, 6.85, 52.72], [1.62, 4.8, 50.53], [4.5, 6.87, 50.19], [3.31, 4.84, 47.59], [-2.88, 6.9, 47.24], [3.91, 4.85, 45.03], [-3.48, 6.89, 44.68], [2.27, 4.84, 42.14], [3.97, 6.88, 41.78], [1.67, 4.82, 39.57], [4.57, 6.89, 39.22], [3.23, 4.85, 36.49], [-2.92, 6.92, 36.6], [3.91, 4.52, 33.68], [-3.26, 7.02, 33.86]], "relaxed_positions_A": [[-1.27, 3.3, 7.42], [4.75, 2.51, 7.68], [8.18, 1.59, 8.11], [2.2, 0.86, 8.03], [-1.41, 4.52, 8.75], [5.4, 0.88, 8.3], [4.29, 8.06, 8.66], [4.43, 3.56, 9.1], [-2.24, 6.21, 8.47], [0.23, 4.67, 9.51], [1.6, 7.5, 8.95], [3.63, 5.25, 8.87], [-2.87, 7.99, 9.17], [6.23, 3.74, 9.87], [0.57, 2.96, 10.05], [3.03, 6.88, 9.84], [3.44, 2.56, 10.24], [6.82, 2.01, 10.35], [-1.31, 7.98, 10.56], [1.01, 1.26, 10.62], [4.93, 7.02, 10.94], [7.33, 0.36, 11.05], [-0.7, 6.46, 11.45], [2.41, 5.82, 11.41], [3.02, 1.34, 11.76], [5.61, 5.62, 11.88], [-0.08, 4.9, 12.28], [-0.18, 0.47, 12.18], [2.25, 3.08, 12.45], [4.62, 1.32, 12.59], [6.2, 4.11, 12.67], [-0.6, 2.2, 12.81], [1.83, 4.81, 12.92], [1.75, 0.44, 12.93], [0.69, 7.96, 13.33], [-1.31, 3.88, 13.5], [3.93, 7.61, 13.61], [-1.98, 7.11, 13.69], [3.43, 4.92, 14.12], [1.37, 6.48, 14.17], [0.7, 4.05, 14.56], [-1.36, 5.6, 14.6], [4.04, 3.42, 15.03], [7.22, 2.92, 15.11], [3.38, 6.64, 15.22], [1.38, 2.57, 15.4], [4.74, 1.87, 15.8], [0.24, 5.71, 15.81], [7.08, 0.11, 15.91], [4.93, 6.49, 16.12], [1.93, 1.04, 16.18], [-0.22, 7.42, 16.38], [6.62, 1.82, 16.49], [2.12, 5.66, 16.5], [5.48, 4.96, 16.9], [3.48, 0.89, 17.07], [-0.37, 4.61, 17.18], [2.82, 4.11, 17.26], [-0.87, 1.93, 17.69], [6.16, 3.49, 17.74], [5.49, 1.05, 18.13], [3.43, 2.61, 18.17], [8.83, 0.42, 18.6], [-1.49, 8.14, 18.68], [-0.92, 3.65, 18.79], [1.76, 7.79, 18.97], [5.11, 7.09, 19.37], [5.03, 2.72, 19.37], [-1.63, 5.33, 19.48], [0.63, 3.5, 19.69], [2.31, 6.26, 19.75], [4.57, 4.43, 19.95], [-2.1, 7.04, 20.06], [6.91, 2.67, 20.07], [1.18, 1.97, 20.47], [3.85, 6.11, 20.64], [4.43, 1.62, 20.75], [7.61, 1.12, 20.83], [-0.5, 7.15, 21.26], [1.86, 0.49, 21.3], [-3.22, 6.27, 21.7], [3.81, 7.83, 21.74], [0.12, 5.65, 22.17], [3.3, 5.14, 22.25], [3.87, 0.65, 22.36], [-2.54, 4.8, 22.53], [0.81, 4.1, 22.94], [-3.68, 7.94, 22.94], [3.16, 2.34, 23.05], [5.42, 0.5, 23.26], [7.1, 3.27, 23.31], [0.27, 1.43, 23.52], [2.69, 4.05, 23.63], [-1.8, 7.89, 23.63], [1.56, 7.19, 24.04], [-0.44, 3.12, 24.21], [4.8, 6.84, 24.32], [-1.11, 6.34, 24.4], [4.29, 4.16, 24.83], [2.24, 5.71, 24.87], [1.57, 3.28, 25.27], [-0.49, 4.84, 25.31], [4.91, 2.65, 25.74], [-1.0, 2.15, 25.82], [4.25, 5.88, 25.93], [2.25, 1.8, 26.1], [5.6, 1.1, 26.51], [1.1, 4.92, 26.55], [3.57, 7.57, 26.66], [5.81, 5.67, 26.8], [2.78, 0.17, 26.66], [0.69, 6.66, 27.0], [7.49, 1.06, 27.23], [3.0, 4.87, 27.2], [6.36, 4.15, 27.59], [4.29, 0.15, 27.63], [0.48, 3.9, 28.02], [3.63, 3.28, 27.93], [-0.07, 1.11, 28.49], [7.03, 2.72, 28.47], [6.29, 0.24, 28.83], [4.17, 1.75, 28.82], [-4.12, 7.67, 29.27], [-0.81, 7.18, 29.06], [-0.16, 2.87, 29.59], [2.35, 6.88, 29.64], [5.52, 5.94, 29.79], [5.72, 1.8, 30.18], [-0.79, 4.54, 30.48], [1.29, 2.29, 30.5], [2.55, 5.2, 30.35], [5.11, 3.54, 30.88], [-1.72, 6.16, 30.25], [7.62, 1.88, 30.81], [1.96, 0.71, 31.15], [4.13, 5.18, 31.21], [5.08, 0.69, 31.36], [8.26, 0.29, 31.54], [-1.8, 7.26, 31.7], [4.44, 6.84, 32.01], [2.11, 0.69, 53.06], [3.84, 2.73, 52.71], [1.54, 0.67, 50.53], [4.43, 2.75, 50.19], [3.23, 0.71, 47.59], [6.14, 2.77, 47.24], [3.83, 0.72, 45.03], [5.54, 2.77, 44.67], [2.19, 0.71, 42.13], [3.9, 2.76, 41.78], [1.59, 0.7, 39.57], [4.49, 2.76, 39.22], [3.18, 0.69, 36.77], [6.06, 2.77, 36.35], [3.65, 0.64, 34.2], [5.58, 2.5, 33.78], [6.66, 0.69, 53.06], [-0.7, 2.73, 52.71], [6.09, 0.67, 50.53], [-0.11, 2.75, 50.19], [7.78, 0.71, 47.59], [1.59, 2.77, 47.24], [8.38, 0.72, 45.03], [0.99, 2.77, 44.67], [6.74, 0.71, 42.13], [-0.65, 2.76, 41.78], [6.14, 0.7, 39.57], [-0.05, 2.76, 39.22], [7.74, 0.72, 36.65], [1.57, 2.82, 36.31], [8.47, 0.82, 34.11], [1.0, 2.87, 33.75], [-2.37, 4.81, 53.06], [-0.64, 6.84, 52.71], [6.15, 4.78, 50.53], [-0.05, 6.86, 50.19], [-1.25, 4.82, 47.59], [1.66, 6.89, 47.24], [-0.65, 4.83, 45.03], [1.06, 6.88, 44.67], [-2.29, 4.83, 42.13], [-0.58, 6.87, 41.78], [6.2, 4.81, 39.57], [0.01, 6.88, 39.22], [-1.31, 4.81, 36.7], [1.64, 6.89, 36.17], [-0.8, 4.85, 34.11], [0.85, 6.88, 33.62], [2.17, 4.81, 53.06], [3.91, 6.84, 52.71], [1.61, 4.78, 50.53], [4.49, 6.86, 50.19], [3.3, 4.82, 47.59], [-2.89, 6.89, 47.24], [3.9, 4.83, 45.03], [-3.49, 6.88, 44.67], [2.26, 4.83, 42.13], [3.96, 6.87, 41.78], [1.66, 4.81, 39.57], [4.56, 6.88, 39.22], [3.21, 4.83, 36.6], [-2.94, 6.89, 36.61], [3.93, 4.53, 33.71], [-3.27, 6.99, 33.9]], "largest_force_eV_per_A": 0.029}, "notes_on_the_results": {"warnings": ["CuNbO₃'s bare levels, and so the dipole, are those of its partly filled plane, and may be far from a real surface's. So may the line-up, where the crystals hardly bond.", "The comparison with measurements had no search of the whole zone, and took every spin–orbit shift from r²SCAN, so it doesn't test how the edges of SnS are found here."]}, "run_times": ["structure search with the learned potential PET-MAD and D3 (204 atoms): 425 s on 16 vCPUs (AMD EPYC).", "r²SCAN+rVV10 potentials and edges of a bulk crystal in our DFT code, 2 runs (8 to 20 atoms): 8 to 20 s each on 16 vCPUs (Intel Xeon).", "HSE06 band edges of a bulk crystal in our DFT code (20 atoms): 8 s on 60 vCPUs (AMD EPYC).", "HSE06 band edges of a bulk crystal in our DFT code (8 atoms): 20 s on 16 vCPUs (Intel Xeon).", "r²SCAN+rVV10 relaxation of a slab in our DFT code, 3 runs (64 to 204 atoms): 52 to 1,006 s each on 16 vCPUs (Intel Xeon).", "r²SCAN+rVV10 single point of a slab in our DFT code (204 atoms): 280 s on 60 vCPUs (Intel Xeon).", "r²SCAN+rVV10 single point of a slab in our DFT code, 2 runs (64 to 140 atoms): 97 to 406 s each on 16 vCPUs (Intel Xeon).", "HSE06 band edges of CuNbO₃, at listed points and over the zone, in our DFT code (20 atoms): 24 s on 16 vCPUs (AMD EPYC).", "HSE06 band edges of SnS, at listed points and over the zone, in our DFT code (8 atoms): 13 s on 16 vCPUs (AMD EPYC)."]}